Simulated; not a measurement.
{"material": "P6₃/mmc InSe(0001) on Pmc2₁ ScAlN₂(010) [wurtzite (10-10)]", "family": "junctions of semiconductors and insulators", "design": {"substrate": "ScAlN2", "film": "InSe", "fit": 1}, "method": "One abrupt interface between two stoichiometric slabs in vacuum, at 0 K, with the film strained to the substrate. Indices are on the axes of each space group's standard setting. Each crystal was relaxed beforehand in r²SCAN+rVV10 in VASP. The learned potential PET-MAD ranked its faces and endings, and with D3 chose the arrangement, and but for magnetic metals and some other magnets set the film's thinning and inner displacements and each slab's far face, which DFT holds as they are. r²SCAN+rVV10 in our DFT code (PAW, 480 eV, dipole correction) relaxed up to 6 Å on each side of the interface, and the same atoms of each slab alone, for up to three pairs of endings. The values are those of the pair with the highest work of separation less the cost of its two cuts, which is the potential's less what the bare slabs gain in DFT. Band edges are those of the unstrained bulk crystals in HSE06, plus any spin–orbit shift from r²SCAN in VASP, lined up by the atoms' potentials in each slab's middle, and followed to the interface along any field there.", "check_against_measurements": {"summary": "The valence offsets were compared with published measurements on 103 pairs, whatever face was measured, and the conduction offsets on 40, many of them derived from measured gaps. They were 0.91 and 0.93 eV off (root mean square). Half of the valence offsets were within 0.38 eV, but 19 missed by over 1 eV, and the worst by 3.9 eV. Sorted afterwards, those with a face that is said to be made neutral by a partly filled plane, or with a warning of a field, did no better than predicting no change, and those with a gap of over 6 eV were about 1.2 eV off. The work and the dipole are unchecked. About a fifth of the library was added after this comparison: most of its magnets, ordered alloys and semimetals, every crystal of over 24 atoms, and those with Pr, Nd or a noble gas.", "properties": {"valence offset": {"bar": "missed, with a mean error in a change of 0.92 eV, against a bar of 0.35 and 1.76 for predicting no change", "least_change_taken_as_resolved": "0.95 eV"}, "conduction offset": {"bar": "missed, with a mean error in a change of 0.70 eV, against a bar of 0.35 and 1.42 for predicting no change", "least_change_taken_as_resolved": "0.95 eV"}}}, "warnings": ["Under this face, ScAlN₂'s ordered cell has planes with unlike shares of Sc and Al, where a random alloy's are alike. So its bare levels and the values belong to this ordering and ending, and needn't be the alloy's.", "ScAlN₂ is a small ordered cell, which stands for a crystal whose mixed atoms are usually disordered. Its gap and band edges may differ from a random one's by a few tenths of an eV.", "Nothing tests how far the two crystals would react in time, or whether this interface could be grown. Other faces, endings or oxygen contents can give very different values."], "caution": "Some of these results are doubtful; see the notes after them.", "substrate": {"formula": "ScAlN2", "space_group": "Pmc2_1", "lattice_lengths_A": [3.322, 5.916, 4.934], "face": "(010)", "cells_in_the_ending": 1, "outer_planes_before_relaxing": "ScN, AlN at 1.0 Å, AlN at 2.8 Å", "on_the_relaxed_bare_face": "each element's outermost atom lies at a depth of 0.0 Å for Sc, 0.0 Å for N and 0.9 Å for Al", "hse06_gap_eV": 4.21, "r2scan_rvv10_gap_without_spin_orbit_coupling_eV": 3.37, "spin_orbit_coupling_included": false, "bare_ionisation_energy_eV": 4.51, "bare_electron_affinity_eV": 0.3}, "film": {"formula": "InSe", "space_group": "P6_3/mmc", "lattice_lengths_A": [4.026, 4.026, 16.911], "face": "(0001)", "cells_in_the_ending": 1, "outer_planes_before_relaxing": "Se, In at 1.3 Å", "on_the_relaxed_bare_face": "each element's outermost atom lies at a depth of 0.0 Å for Se and 1.3 Å for In", "note": "The lattice lengths are the unstrained crystal's, and the bare levels the strained film's.", "hse06_gap_eV": 1.12, "r2scan_rvv10_gap_without_spin_orbit_coupling_eV": 0.81, "spin_orbit_coupling_included": true, "bare_ionisation_energy_eV": 5.63, "bare_electron_affinity_eV": 4.51}, "fit": "5 cells of InSe(0001) on 4 of ScAlN₂(010), with [1-100] along [100], in 65.6 Å² and 188 atoms; the film is strained by −1.9% and −4.7% in the plane and +2.1% along its normal", "values": {"valence_offset_eV": -0.49, "conduction_offset_eV": -3.58, "work_of_separation_J_per_m2": 0.63, "shortest_distance_across_A": 3.04, "interface_dipole_eV": 0.63, "alignment": "staggered (type II), with the lower conduction edge in InSe and the higher valence edge in ScAlN₂"}, "standard_errors": {"valence_offset_eV": 0.2, "conduction_offset_eV": 0.2, "interface_dipole_eV": 0.2}, "definitions": {"valence_offset_eV": "The film's valence edge less the substrate's.", "conduction_offset_eV": "The film's conduction edge less the substrate's.", "work_of_separation_J_per_m2": "The energy to part the interface into two relaxed slabs, with the film still strained.", "shortest_distance_across_A": "The shortest distance between an atom of the substrate and one of the film.", "interface_dipole_eV": "How far joining raises the film's levels against the substrate's, from where a common vacuum level puts them.", "standard_errors": "Rough allowances for tied endings, a field in a slab, charge in r²SCAN's bands or a semimetal's gap on the k-mesh. They aren't statistical, and leave out the method's own error."}, "search": ["the learned potential PET-MAD, with D3's dispersion, relaxed 32 placings, and has a work of separation of 0.76 J/m² for this one", "ScAlN₂ ends, before relaxing and in one cell of its face, in ScN, AlN at 1.0 Å, AlN at 2.8 Å", "InSe ends, before relaxing and in one cell of its face, in Se, In at 1.3 Å", "ScAlN₂'s indices are on its ordered cell's axes, and its (010) is the (10-10) face of its parent wurtzite"], "other_endings": [], "bonding": "shortest distance across 3.04 Å (Se–Sc, the film's atom first); contacts within 1.17 times their covalent radii and 0.7 Å of both atoms' shortest: Se–Sc 9.2 per nm² at 3.04–3.19 Å", "structure": {"cell_A": [[-6.643, 0.0, 0.0], [-3.322, -9.868, 0.0], [0.0, 0.0, 60.48]], "symbols": "Sc N Al N N Al N Sc Sc N Al N N Al N Sc Sc N Al N N Al N Sc Sc N Al N N Al N Sc Sc N Al N N Al N Sc Sc N Al N N Al N Sc Sc N Al N N Al N Sc Sc N Al N N Al N Sc Sc N Al N N Al N Sc Sc N Al N N Al N Sc Sc N Al N N Al N Sc Sc N Al N N Al N Sc Sc N Al N N Al N Sc Sc N Al N N Al N Sc Sc N Al N N Al N Sc Sc N Al N N Al N Sc Se In In Se Se In In Se Se In In Se Se In In Se Se In In Se Se In In Se Se In In Se Se In In Se Se In In Se Se In In Se Se In In Se Se In In Se Se In In Se Se In In Se Se In In Se", "substrate_atoms": 128, "positions_from_the_learned_potential_A": [[-6.65, -4.96, 6.85], [-6.65, -2.07, 6.88], [-4.99, -2.5, 7.71], [-4.99, -4.42, 7.86], [-4.99, -1.96, 9.53], [-4.99, -0.09, 9.65], [-6.65, -4.63, 10.55], [-6.65, -2.46, 10.6], [-6.64, -4.93, 12.67], [-6.64, -2.16, 12.72], [-4.98, -2.56, 13.64], [-4.98, -4.44, 13.76], [-4.98, -1.97, 15.41], [-4.98, -0.09, 15.53], [-6.64, -4.63, 16.46], [-6.64, -2.46, 16.51], [-6.64, -4.93, 18.58], [-6.64, -2.16, 18.63], [-4.98, -2.56, 19.56], [-4.98, -4.44, 19.68], [-4.98, -1.97, 21.33], [-4.98, -0.09, 21.45], [-6.64, -4.63, 22.38], [-6.64, -2.46, 22.42], [-6.64, -4.93, 24.49], [-6.63, -2.16, 24.54], [-4.98, -2.55, 25.48], [-4.98, -4.43, 25.55], [-4.98, -1.95, 27.26], [-4.98, -0.04, 27.36], [-6.64, -4.5, 28.15], [-6.65, -2.48, 28.32], [-3.33, -4.96, 6.85], [-3.33, -2.07, 6.88], [-1.67, -2.5, 7.71], [-1.67, -4.42, 7.86], [-1.67, -1.96, 9.53], [-1.67, -0.09, 9.65], [-3.33, -4.63, 10.55], [-3.33, -2.46, 10.6], [-3.32, -4.93, 12.67], [-3.32, -2.16, 12.72], [-1.66, -2.56, 13.64], [-1.66, -4.44, 13.76], [-1.66, -1.97, 15.41], [-1.66, -0.09, 15.53], [-3.32, -4.63, 16.46], [-3.32, -2.46, 16.51], [-3.32, -4.93, 18.58], [-3.32, -2.16, 18.63], [-1.66, -2.56, 19.56], [-1.66, -4.44, 19.68], [-1.66, -1.97, 21.33], [-1.66, -0.09, 21.45], [-3.32, -4.63, 22.38], [-3.32, -2.46, 22.42], [-3.32, -4.93, 24.49], [-3.32, -2.16, 24.54], [-1.65, -2.56, 25.46], [-1.65, -4.43, 25.54], [-1.65, -1.94, 27.23], [-1.65, -0.02, 27.36], [-3.31, -4.51, 28.15], [-3.3, -2.48, 28.31], [-3.33, -0.03, 6.85], [-6.65, -7.01, 6.88], [-4.99, -7.44, 7.71], [-4.99, -9.36, 7.86], [-4.99, -6.9, 9.53], [-4.99, -5.02, 9.65], [-6.65, -9.56, 10.55], [-6.65, -7.4, 10.6], [-6.64, -9.86, 12.67], [-6.64, -7.09, 12.72], [-4.98, -7.49, 13.64], [-4.98, -9.37, 13.76], [-4.98, -6.9, 15.41], [-4.98, -5.03, 15.53], [-6.64, -9.56, 16.46], [-6.64, -7.4, 16.51], [-6.64, -9.86, 18.58], [-6.64, -7.09, 18.63], [-4.98, -7.49, 19.56], [-4.98, -9.37, 19.68], [-4.98, -6.9, 21.33], [-4.98, -5.03, 21.45], [-6.64, -9.56, 22.38], [-6.64, -7.4, 22.42], [-6.64, -9.86, 24.49], [-6.64, -7.1, 24.54], [-4.98, -7.49, 25.47], [-4.98, -9.36, 25.55], [-4.98, -6.88, 27.26], [-4.98, -4.96, 27.36], [-6.64, -9.44, 28.15], [-6.64, -7.41, 28.32], [-6.65, -0.03, 6.85], [-3.33, -7.01, 6.88], [-8.31, -7.44, 7.71], [-8.31, -9.36, 7.86], [-8.31, -6.9, 9.53], [-8.31, -5.02, 9.65], [-3.33, -9.56, 10.55], [-3.33, -7.4, 10.6], [-3.32, -9.86, 12.67], [-3.32, -7.09, 12.72], [-8.3, -7.49, 13.64], [-8.3, -9.37, 13.76], [-8.3, -6.9, 15.41], [-8.3, -5.03, 15.53], [-3.32, -9.56, 16.46], [-3.32, -7.4, 16.51], [-3.32, -9.86, 18.58], [-3.32, -7.09, 18.63], [-8.3, -7.49, 19.56], [-8.3, -9.37, 19.68], [-8.3, -6.9, 21.33], [-8.3, -5.03, 21.45], [-3.32, -9.56, 22.38], [-3.32, -7.4, 22.42], [-9.96, -9.86, 24.49], [-3.32, -7.1, 24.54], [-8.3, -7.49, 25.46], [-8.3, -9.37, 25.54], [-8.29, -6.88, 27.24], [-8.3, -4.97, 27.35], [-3.31, -9.43, 28.16], [-3.3, -7.41, 28.32], [-5.01, -0.49, 53.63], [-3.93, -2.46, 52.29], [-3.93, -2.46, 49.51], [-5.01, -0.49, 48.17], [-3.94, -2.46, 45.0], [-5.02, -0.48, 43.66], [-5.02, -0.49, 40.88], [-3.94, -2.46, 39.54], [-5.02, -0.49, 36.37], [-3.93, -2.46, 35.07], [-3.97, -2.49, 32.32], [-5.0, -0.57, 30.88], [-1.69, -2.46, 53.63], [-7.26, -4.43, 52.29], [-7.25, -4.43, 49.51], [-1.69, -2.46, 48.17], [-7.26, -4.43, 45.0], [-1.7, -2.46, 43.66], [-1.7, -2.46, 40.88], [-7.26, -4.43, 39.54], [-1.7, -2.46, 36.37], [-7.27, -4.44, 35.02], [-7.24, -4.48, 32.2], [-1.7, -2.46, 30.89], [-8.34, -6.41, 53.63], [-7.26, -8.38, 52.29], [-7.25, -8.38, 49.51], [-8.34, -6.41, 48.17], [-7.26, -8.38, 45.0], [-8.34, -6.41, 43.66], [-8.34, -6.41, 40.88], [-7.26, -8.38, 39.54], [-8.34, -6.41, 36.37], [-7.26, -8.38, 35.04], [-7.27, -8.45, 32.27], [-8.35, -6.49, 30.85], [-5.01, -4.44, 53.63], [-3.93, -6.41, 52.29], [-3.93, -6.41, 49.51], [-5.01, -4.43, 48.17], [-3.94, -6.41, 45.0], [-5.02, -4.43, 43.66], [-5.02, -4.43, 40.88], [-3.94, -6.41, 39.54], [-5.02, -4.44, 36.37], [-3.93, -6.41, 35.06], [-3.94, -6.37, 32.3], [-4.99, -4.43, 30.89], [-5.01, -8.38, 53.63], [-0.61, -0.49, 52.29], [-0.61, -0.48, 49.51], [-5.01, -8.38, 48.17], [-0.62, -0.48, 45.0], [-5.02, -8.38, 43.66], [-5.02, -8.38, 40.88], [-0.62, -0.49, 39.54], [-5.02, -8.38, 36.37], [-0.62, -0.49, 35.03], [-0.59, -0.46, 32.23], [-5.02, -8.32, 30.91]], "relaxed_positions_A": [[-6.65, -4.96, 6.85], [-6.65, -2.07, 6.88], [-4.99, -2.5, 7.71], [-4.99, -4.42, 7.86], [-4.99, -1.96, 9.53], [-4.99, -0.09, 9.65], [-6.65, -4.63, 10.55], [-6.65, -2.46, 10.6], [-6.64, -4.93, 12.67], [-6.64, -2.16, 12.72], [-4.98, -2.56, 13.64], [-4.98, -4.44, 13.76], [-4.98, -1.97, 15.41], [-4.98, -0.09, 15.53], [-6.64, -4.63, 16.46], [-6.64, -2.46, 16.51], [-6.64, -4.93, 18.58], [-6.64, -2.16, 18.63], [-4.98, -2.56, 19.56], [-4.98, -4.44, 19.68], [-4.98, -1.97, 21.33], [-4.98, -0.09, 21.45], [-6.64, -4.63, 22.38], [-6.64, -2.46, 22.42], [-6.64, -4.93, 24.49], [-6.64, -2.15, 24.54], [-4.98, -2.56, 25.47], [-4.98, -4.44, 25.56], [-4.98, -1.97, 27.26], [-4.98, -0.06, 27.36], [-6.64, -4.53, 28.19], [-6.65, -2.48, 28.31], [-3.33, -4.96, 6.85], [-3.33, -2.07, 6.88], [-1.67, -2.5, 7.71], [-1.67, -4.42, 7.86], [-1.67, -1.96, 9.53], [-1.67, -0.09, 9.65], [-3.33, -4.63, 10.55], [-3.33, -2.46, 10.6], [-3.32, -4.93, 12.67], [-3.32, -2.16, 12.72], [-1.66, -2.56, 13.64], [-1.66, -4.44, 13.76], [-1.66, -1.97, 15.41], [-1.66, -0.09, 15.53], [-3.32, -4.63, 16.46], [-3.32, -2.46, 16.51], [-3.32, -4.93, 18.58], [-3.32, -2.16, 18.63], [-1.66, -2.56, 19.56], [-1.66, -4.44, 19.68], [-1.66, -1.97, 21.33], [-1.66, -0.09, 21.45], [-3.32, -4.63, 22.38], [-3.32, -2.46, 22.42], [-3.32, -4.93, 24.49], [-3.32, -2.15, 24.55], [-1.66, -2.56, 25.46], [-1.66, -4.44, 25.57], [-1.65, -1.97, 27.24], [-1.66, -0.05, 27.37], [-3.32, -4.53, 28.19], [-3.3, -2.48, 28.3], [-3.33, -0.03, 6.85], [-6.65, -7.01, 6.88], [-4.99, -7.44, 7.71], [-4.99, -9.36, 7.86], [-4.99, -6.9, 9.53], [-4.99, -5.02, 9.65], [-6.65, -9.56, 10.55], [-6.65, -7.4, 10.6], [-6.64, -9.86, 12.67], [-6.64, -7.09, 12.72], [-4.98, -7.49, 13.64], [-4.98, -9.37, 13.76], [-4.98, -6.9, 15.41], [-4.98, -5.03, 15.53], [-6.64, -9.56, 16.46], [-6.64, -7.4, 16.51], [-6.64, -9.86, 18.58], [-6.64, -7.09, 18.63], [-4.98, -7.49, 19.56], [-4.98, -9.37, 19.68], [-4.98, -6.9, 21.33], [-4.98, -5.03, 21.45], [-6.64, -9.56, 22.38], [-6.64, -7.4, 22.42], [-6.64, -9.86, 24.49], [-6.64, -7.09, 24.55], [-4.98, -7.49, 25.47], [-4.98, -9.37, 25.57], [-4.98, -6.9, 27.27], [-4.98, -4.99, 27.36], [-6.64, -9.47, 28.19], [-6.64, -7.43, 28.31], [-6.65, -0.03, 6.85], [-3.33, -7.01, 6.88], [-8.31, -7.44, 7.71], [-8.31, -9.36, 7.86], [-8.31, -6.9, 9.53], [-8.31, -5.02, 9.65], [-3.33, -9.56, 10.55], [-3.33, -7.4, 10.6], [-3.32, -9.86, 12.67], [-3.32, -7.09, 12.72], [-8.3, -7.49, 13.64], [-8.3, -9.37, 13.76], [-8.3, -6.9, 15.41], [-8.3, -5.03, 15.53], [-3.32, -9.56, 16.46], [-3.32, -7.4, 16.51], [-3.32, -9.86, 18.58], [-3.32, -7.09, 18.63], [-8.3, -7.49, 19.56], [-8.3, -9.37, 19.68], [-8.3, -6.9, 21.33], [-8.3, -5.03, 21.45], [-3.32, -9.56, 22.38], [-3.32, -7.4, 22.42], [-9.96, -9.86, 24.49], [-3.32, -7.09, 24.55], [-8.3, -7.49, 25.46], [-8.3, -9.37, 25.56], [-8.3, -6.91, 27.25], [-8.3, -4.99, 27.37], [-3.31, -9.47, 28.19], [-3.31, -7.43, 28.31], [-5.03, -0.5, 53.6], [-3.95, -2.48, 52.26], [-3.95, -2.47, 49.48], [-5.03, -0.5, 48.14], [-3.96, -2.47, 44.97], [-5.04, -0.5, 43.63], [-5.04, -0.5, 40.85], [-3.96, -2.47, 39.51], [-5.04, -0.5, 36.34], [-3.95, -2.48, 35.02], [-4.0, -2.5, 32.27], [-4.99, -0.55, 30.78], [-1.71, -2.48, 53.6], [-7.28, -4.45, 52.26], [-7.27, -4.45, 49.48], [-1.71, -2.47, 48.14], [-7.28, -4.45, 44.97], [-1.72, -2.47, 43.63], [-1.72, -2.48, 40.85], [-7.28, -4.45, 39.51], [-1.72, -2.48, 36.34], [-7.29, -4.45, 34.98], [-7.18, -4.48, 32.16], [-1.7, -2.46, 30.89], [-8.36, -6.43, 53.6], [-7.28, -8.4, 52.26], [-7.27, -8.39, 49.48], [-8.36, -6.42, 48.14], [-7.28, -8.39, 44.97], [-8.36, -6.42, 43.63], [-8.36, -6.42, 40.85], [-7.28, -8.4, 39.51], [-8.36, -6.42, 36.34], [-7.28, -8.4, 35.01], [-7.26, -8.46, 32.21], [-8.33, -6.48, 30.84], [-5.03, -4.45, 53.6], [-3.95, -6.42, 52.26], [-3.95, -6.42, 49.48], [-5.03, -4.45, 48.14], [-3.96, -6.42, 44.97], [-5.04, -4.45, 43.63], [-5.04, -4.45, 40.85], [-3.96, -6.42, 39.51], [-5.04, -4.45, 36.34], [-3.95, -6.42, 35.02], [-3.94, -6.35, 32.25], [-4.98, -4.44, 30.76], [-5.03, -8.4, 53.6], [-0.63, -0.5, 52.26], [-0.63, -0.5, 49.48], [-5.03, -8.39, 48.14], [-0.64, -0.5, 44.97], [-5.04, -8.39, 43.63], [-5.04, -8.4, 40.85], [-0.64, -0.5, 39.51], [-5.04, -8.4, 36.34], [-0.64, -0.5, 34.99], [-0.55, -0.47, 32.18], [-5.0, -8.32, 30.87]], "largest_force_eV_per_A": 0.033}, "notes_on_the_results": {"warnings": ["In r²SCAN's narrower gaps the two crystals' bands overlap, so charge that passes between them may make the offsets too small."]}, "run_times": ["structure search with the learned potential PET-MAD and D3 (188 atoms): 520 s on 16 vCPUs (AMD EPYC).", "r²SCAN+rVV10 potentials and edges of a bulk crystal in our DFT code, 2 runs (8 atoms): 4 to 8 s each on 16 vCPUs (AMD EPYC, Intel Xeon).", "HSE06 band edges of a bulk crystal in our DFT code, 2 runs (8 atoms): 5 to 14 s each on 16 vCPUs (AMD EPYC, Intel Xeon).", "r²SCAN+rVV10 relaxation of a slab in our DFT code, 3 runs (60 to 188 atoms): 76 to 1,163 s each on 16 vCPUs (AMD EPYC, Intel Xeon).", "r²SCAN+rVV10 single point of a slab in our DFT code, 3 runs (60 to 188 atoms): 49 to 359 s each on 16 vCPUs (AMD EPYC, Intel Xeon)."]}